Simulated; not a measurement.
{"property": "segregation of a dopant, solute or vacancy to a planar fault", "host": "NiAl", "host_structure": "B2", "fault": "antiphase boundary on (1 1 2), with a shift of 1/2[1 1 -1]", "guest": "Ru on a site of Ni", "series": ["Guests on sites of Ni at the antiphase boundary on (1 1 2), with a shift of 1/2[1 1 -1] in B2 NiAl"], "definition": "A segregation energy is that of the cell with the guest at a site, less that with it at the reference, 12.3 Å from the fault's middle. A negative one means that the fault binds the guest.", "method": "r²SCAN, with plane waves and PAW, in a fixed periodic cell of 168 sites, in which the faults lie 25 Å apart and the guest 8.1 Å from its images. The learned potential PET-MAD, which knows no charge, relaxed 15 starts, with the guest or its neighbours pushed off each site. r²SCAN relaxed every atom, from each ideal site, keeping each start's symmetry. The plane waves faded out smoothly about a cutoff of 480 eV, with Gaussian smearing of 0.2 eV, and energies are taken to zero width. It was relaxed on 3×3×1 k-points, and its energy is on 9×7×2. The DFT code's search for lower electronic states ran on each final structure, on the coarser mesh, and included magnetic ones. PBEsol and RPBE repeated the main sites as single points on r²SCAN's structures, at 360 and 360 eV. The structures were scaled by 0.999 for PBEsol and 1.018 for RPBE, which brings the pure host to that functional's own volume. There is no spin–orbit coupling, and no vibration or temperature. Neighbours are listed out to 3.03 Å, or to 1.22 times the nearest one's distance if that is more.", "known_errors": "These segregation energies haven't been checked against measurements. Wider or longer cells, or denser k-meshes, moved the energies of ten substitutional solutes in nonmagnetic elemental metals by 0.005 eV (5%) on average, and at most by 0.02. Larger cells weren't tried in compounds. A search with three times the starts and no symmetry changed one of 13 cases drawn at random, none of them an interstitial, by over 0.01 eV. That was Ni in TiN, by 0.06, which can leave its site in several directions. A metal's expansion is an estimate, corrected by the finer mesh's stress and a guessed stiffness, and can differ by 0.05 Å from its relaxed structure's.", "segregation_energy_on_the_site_nearest_the_fault's_middle_eV": {"r2SCAN": 0.133, "PBEsol": 0.08, "RPBE": 0.09}, "agreement": "The methods agree on the sign. They span 0.053, or 52% of their mean size.", "lowest_site_near_the_fault": {"height_ang": -2.9, "segregation_energy_eV": {"r2SCAN": -0.071, "PBEsol": -0.075, "RPBE": -0.073}}, "sites": [{"height_ang": -0.52, "segregation_energy_eV": {"r2SCAN": 0.133, "PBEsol": 0.08, "RPBE": 0.09}, "r2SCAN": {"without_the_guest": {"neighbours_ang": "2 Al at 2.458, 1 Al at 2.471, 1 Al at 2.496, 1 Ni at 2.552, 1 Al at 2.602, 2 Ni at 2.605, 2 Al at 2.738, 1 Ni at 2.805, 1 Al at 2.982", "bader_charge_e": -1.52}, "neighbours_ang": "3 Al at 2.511, 1 Al at 2.527, 1 Al at 2.574, 1 Ni at 2.703, 2 Al at 2.710, 2 Ni at 2.721, 1 Ni at 2.882, 2 Ni at 2.954, 1 Al at 2.956", "move_off_the_site_ang": 0.05, "bader_charge_e": -3.01, "segregation_on_the_coarser_mesh_eV": 0.146}}, {"height_ang": -1.81, "segregation_energy_eV": {"r2SCAN": 0.182, "PBEsol": 0.176, "RPBE": 0.172}, "r2SCAN": {"without_the_guest": {"neighbours_ang": "3 Al at 2.423, 1 Al at 2.448, 2 Al at 2.476, 1 Al at 2.513, 1 Ni at 2.552, 2 Ni at 2.800, 1 Ni at 2.851", "bader_charge_e": -1.92}, "neighbours_ang": "2 Al at 2.476, 1 Al at 2.498, 1 Al at 2.521, 2 Al at 2.528, 1 Al at 2.543, 1 Ni at 2.627, 2 Ni at 2.849, 1 Ni at 2.923, 2 Ni at 2.961, 1 Al at 2.984", "move_off_the_site_ang": 0.09, "bader_charge_e": -3.03, "segregation_on_the_coarser_mesh_eV": 0.189}}, {"height_ang": -2.9, "segregation_energy_eV": {"r2SCAN": -0.071, "PBEsol": -0.075, "RPBE": -0.073}, "r2SCAN": {"without_the_guest": {"neighbours_ang": "1 Al at 2.462, 1 Al at 2.468, 2 Al at 2.483, 3 Al at 2.491, 1 Al at 2.513, 2 Ni at 2.800, 1 Ni at 2.805, 1 Ni at 2.880, 2 Ni at 2.900", "bader_charge_e": -1.84}, "neighbours_ang": "1 Al at 2.498, 2 Al at 2.512, 5 Al at 2.522, 2 Ni at 2.825, 1 Ni at 2.852, 1 Ni at 2.859, 2 Ni at 2.875", "move_off_the_site_ang": 0.04, "bader_charge_e": -3.1, "segregation_on_the_coarser_mesh_eV": -0.068}}, {"height_ang": -11.11, "segregation_energy_eV": {"r2SCAN": 0.013}, "r2SCAN": {"without_the_guest": {"neighbours_ang": "6 Al at 2.479, 2 Al at 2.482, 5 Ni at 2.864, 1 Ni at 2.869", "bader_charge_e": -1.94}, "neighbours_ang": "7 Al at 2.515, 1 Al at 2.519, 4 Ni at 2.860, 2 Ni at 2.866", "move_off_the_site_ang": 0.0, "bader_charge_e": -3.12, "segregation_on_the_coarser_mesh_eV": 0.016}}, {"height_ang": -12.29, "role": "the reference", "stands_at_eV": 0.0, "r2SCAN": {"without_the_guest": {"neighbours_ang": "8 Al at 2.480, 6 Ni at 2.864", "bader_charge_e": -1.94}, "neighbours_ang": "8 Al at 2.515, 4 Ni at 2.859, 2 Ni at 2.865", "move_off_the_site_ang": 0.0, "bader_charge_e": -3.13}}], "relaxation_volume_at_the_reference_from_the_cell's_pressure_r2SCAN_ang3": 3.6, "clean_fault_r2SCAN": {"energy_mJ_per_m2": 826, "expansion_along_the_normal_ang": 0.14, "volume_for_each_site_ang3": 11.81}, "perfect_crystal_r2SCAN": {"space_group": "Pm-3m (221)", "unstrained_cell_to_which_the_indices_refer": {"a_ang": 2.864, "b_ang": 2.864, "c_ang": 2.864, "alpha": 90.0, "beta": 90.0, "gamma": 90.0}, "bulk_modulus_at_fixed_shape_and_sites_GPa": 176}, "structures_r2SCAN": {"about": "The atoms are those nearest the guest, in Å from it, with z along the fault's normal.", "cell_ang": [[8.1, 0.0, 0.0], [0.0, 9.921, 0.0], [-2.025, -2.5, 24.695]], "at_a_height_of_-0.52_ang": ["Ru 0.000 0.000 0.000", "Al -2.035 -0.705 -1.289", "Al 0.002 2.509 -0.108", "Al 2.038 -0.705 -1.289", "Al 0.001 -2.524 -0.122", "Al 0.002 0.898 -2.412", "Ni 0.001 -0.746 2.598", "Al -1.990 -1.305 1.296", "Al 1.991 -1.305 1.296", "Ni 2.109 1.209 1.224", "Ni -2.109 1.209 1.222", "Ni 0.001 -1.589 -2.405", "Ni -2.018 1.747 -1.264", "Ni 2.022 1.747 -1.263", "Al 0.000 1.693 2.423", "Ni -2.032 -3.223 -1.294", "Ni 2.034 -3.223 -1.294", "Ni 4.051 -0.049 -0.015", "Al 0.000 -3.242 2.452", "Al -2.035 0.183 3.606", "Al 2.036 0.183 3.606", "Ni -2.032 0.100 -3.611", "Ni 2.034 0.100 -3.612", "Ni 0.001 3.401 -2.391", "Al -2.039 3.648 1.316", "Al 2.043 3.648 1.316", "Ni 2.047 -3.790 1.190", "Ni -2.047 -3.790 1.191"], "at_the_reference": ["Ru 0.000 0.000 0.000", "Al 0.000 -2.514 0.001", "Al 0.000 2.514 -0.001", "Al -2.049 -0.844 -1.189", "Al -2.049 0.844 1.189", "Al 2.049 -0.844 -1.189", "Al 2.049 0.844 1.189", "Al 0.000 0.837 -2.375", "Al 0.000 -0.837 2.375", "Ni -2.023 1.645 -1.173", "Ni 2.023 -1.645 1.173", "Ni -2.024 -1.646 1.172", "Ni 2.024 1.646 -1.172", "Ni 0.000 -1.653 -2.340", "Ni 0.000 1.653 2.340", "Ni 4.050 0.000 0.000", "Ni 0.000 3.322 -2.356", "Ni 0.000 -3.322 2.356", "Ni -2.034 -3.327 -1.181", "Ni -2.032 0.005 3.531", "Ni 2.032 -0.005 -3.531", "Ni 2.034 3.327 1.181", "Ni -2.033 -0.005 -3.531", "Ni -2.035 3.327 1.181", "Ni 2.035 -3.327 -1.181", "Ni 2.033 0.005 3.531"]}, "run_times": ["r²SCAN relaxation of the perfect crystal, in the DFT code (2 atoms): 16 s on 8 vCPUs (AMD EPYC).", "a search of a boundary's structures on the learned potential PET-MAD (42 atoms): 54 s on 16 vCPUs (AMD EPYC).", "r²SCAN relaxation of a fault, with single points of it and of the perfect crystal, in the DFT code (42 atoms): 952 s on 16 vCPUs (AMD EPYC).", "a search of a guest's sites and forms on the learned potential PET-MAD (168 atoms): 67 s on 16 vCPUs (AMD EPYC).", "r²SCAN runs of the wide cell without a guest, in the DFT code, 2 runs (168 atoms): 665 to 805 s each on 16 vCPUs (AMD EPYC 9755, Intel Xeon 6975P-C).", "r²SCAN relaxation and single point of a guest at one site, in the DFT code, 5 runs (168 atoms): 753 to 2,412 s each on 32 vCPUs (AMD EPYC, AMD EPYC 9755, Intel Xeon).", "PBEsol search for the perfect crystal's volume, in the DFT code (2 atoms): 5 s on 8 vCPUs (AMD EPYC).", "PBEsol single points on r²SCAN's structures, in the DFT code, 4 runs (168 atoms): 628 to 1,574 s each on 16 vCPUs (AMD EPYC 9755, Intel Xeon 6975P-C, Intel Xeon Platinum 8488C).", "RPBE search for the perfect crystal's volume, in the DFT code (2 atoms): 7 s on 8 vCPUs (AMD EPYC).", "RPBE single points on r²SCAN's structures, in the DFT code (168 atoms): 888 s on 16 vCPUs (AMD EPYC 9755).", "RPBE single points on r²SCAN's structures, in the DFT code, 3 runs (168 atoms): 28 to 29 s each on one H100."]}